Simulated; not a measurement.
{"formula": "La6TiGe2S14", "space_group": "P3", "property": "effective masses", "method": {"name": "r²SCAN without spin–orbit coupling or phonons, as the bare bands' conductivity masses, averaged over each edge's carriers at 300 K", "program": "The DFT code and BoltzTraP2 26.3.1", "known_error": "We have no test on magnets or on bands as narrow as its holes', whose masses depend strongly on the functional, and whose real carriers often hop as small polarons."}, "notes": ["A carrier's mass is the harmonic mean over directions.", "The distance to the next band is the least at one k-point, among the states within 0.1 eV of the edge.", "The moments are held in their order, which a real crystal may have lost at 300 K. Another order, even of nearly the same energy, can halve or double a heavy mass.", "Values are capped at 50 mₑ. A heavier mass is only rough, and the interpolation's noise can make it far too light.", "The remaining notes are on the crystal's structure and ground state.", "r²SCAN can choose the wrong magnetic order, or give one to a crystal that really has none."], "caution": "Some of these results are doubtful; see the notes after them.", "values": {"electron_mass_mₑ": 1.2, "electron_masses_by_direction_mₑ": {"in the ab plane": 1.8, "along c": 0.74}, "electron_density_of_states_mass_mₑ": 2.0, "effective_density_of_conduction_states_at_300_K_per_cm3": 7.3e+19, "distance_to_the_next_conduction_band_of_its_spin_eV": 0.06, "hole_mass_mₑ": "over 50", "hole_masses_by_direction_mₑ": {"in the ab plane": 45, "along c": "over 50"}, "hole_density_of_states_mass_mₑ": 14, "effective_density_of_valence_states_at_300_K_per_cm3": 1.3e+21, "distance_to_the_next_valence_band_of_its_spin_eV": 0.0}, "structure": {"cell": {"a": 10.375, "c": 5.858}, "sites": [["La", "3d", 0.1257, 0.3569, 0], ["La", "3d", 0.3558, 0.2299, 0.5042], ["Ti", "1a", 0, 0, 0.2345], ["Ge", "1b", "1/3", "2/3", 0.5814], ["Ge", "1c", "2/3", "1/3", 0.0895], ["S", "1b", "1/3", "2/3", 0.2095], ["S", "1c", "2/3", "1/3", 0.7173], ["S", "3d", 0.0865, 0.2417, 0.4707], ["S", "3d", 0.1083, 0.5877, 0.7297], ["S", "3d", 0.2417, 0.158, 0.001], ["S", "3d", 0.522, 0.1081, 0.2365]], "relaxed_in": "r²SCAN", "starting_structure": "a guess, made by putting other elements into another crystal's structure, and relaxing or resizing it with learned potentials"}, "ground_state": {"method": "r²SCAN", "program": "dft", "energy_above_hull_meV_per_atom": 0, "magnetic_order": "antiferromagnetic"}, "notes_on_the_results": {"notes": ["Holes: 45.0 mₑ in the ab plane and 110 along c, with a harmonic mean of 56. Their density-of-states mass, with all bands and valleys, is 13.9 mₑ. At the edge's own wavevector, the next band of its spin lies 0.07 eV lower. Among the states within 0.1 eV of the edge, that vertical distance falls to zero.", "The gap of these bands, 0.77 eV, is well under HSE06's, 1.42, but HSE06 can overstate the gaps of such compounds, so either may be the nearer.", "The magnetic cell is twice as large as the crystal's primitive cell. That folds the bands, so the next band can be the same one, brought from another wavevector.", "The remaining notes are on the crystal's structure and ground state.", "Without a U, the gap in r²SCAN of a compound with moments on an open d shell can be several times too narrow."]}, "run_times": {"this_property": ["r²SCAN single point with band energies, 5 runs (46 atoms, 4×4×4 k-mesh, spin-polarised): from 64 s (bands at 14 k-points) to 17 min (bands at 320 k-points) on 16 vCPUs (AMD EPYC), summing to 57 min.", "BoltzTraP2, band interpolation and Boltzmann transport (46 atoms, 18 bands, 338 irreducible k-points): 4 s on 4 vCPUs (Intel Xeon).", "Together these used 15 vCPU-hours."]}}